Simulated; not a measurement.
{"formula": "Cs4InSbBr12", "space_group": "P4/mmm", "property": "band gap", "method": {"name": "HSE06, without phonons or spin–orbit coupling, but for the values that name the coupling", "program": "dft", "known_error": "In our tests on 31 oxides and halides of Zn, Cd, Ga, In, Ge, Sn or Sb, HSE06's gap was nearly always narrower than the measured one, by 0.55 eV on average."}, "notes": ["Whether the gap is direct is left open, since the calculated cell is nearly 4 copies of a smaller one, whose bands it folds together.", "The change that spin–orbit coupling makes to the gap is from HSE06 made self-consistent with it."], "values": {"band_gap_eV": 0.96, "gap_type": null, "least_direct_gap_eV": null, "band_gap_with_spin_orbit_eV": 0.93}, "structure": {"cell": {"a": 7.667, "c": 10.587}, "sites": [["Cs", "4i", 0, 0.5, 0.2335], ["In", "1a", 0, 0, 0], ["Sb", "1d", 0.5, 0.5, 0.5], ["Br", "2g", 0, 0, 0.2574], ["Br", "2h", 0.5, 0.5, 0.2565], ["Br", "4j", 0.2473, 0.2473, 0], ["Br", "4k", 0.2612, 0.2612, 0.5]], "relaxed_in": "r²SCAN+rVV10", "starting_structure": "a guess, made by putting other elements into another crystal's structure, and relaxing or resizing it with learned potentials"}, "ground_state": {"method": "r²SCAN+rVV10", "program": "dft", "energy_above_hull_meV_per_atom": 0, "band_gap_eV": 0.34, "band_gap_with_spin_orbit_eV": 0.33, "magnetic_order": "none"}, "notes_on_the_results": {"notes": ["The coupling changes the ground state's gap by at most a third, and on average narrows its direct gaps by under a third of the least one, so the bands are taken not to be inverted by it."]}, "run_times": {"this_property": ["HSE06 single point with band energies (18 atoms, 32 k-points, bands at 1 k-point): 37 s on 32 vCPUs (Intel Xeon).", "HSE06 single point with band energies, 2 runs (18 atoms): 27 s (8 k-points, bands at 4 k-points) and 38 s (18 k-points, bands at 5 k-points) on 16 vCPUs (Intel Xeon).", "HSE06+SOC single point (18 atoms, 18 k-points): 71 s on 32 vCPUs (Intel Xeon).", "Together these used 75 vCPU-minutes."]}}